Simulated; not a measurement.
{"step": "CH3Cl* → CH3* + Cl*", "face": "Mo(321)", "method": "r²SCAN+rVV10 single points in two plane-wave PAW programs, our DFT code and VASP 6.6.1 (at 600 eV, mostly on its GW or hard potentials, with real-space projectors and from a rough start in RPBE), on a saddle and the minima on its two sides, as rev-vdW-DF2 made them from a learned potential's path. They share the slab of 66 atoms, the k-mesh and the smearing. Both values are without spin, so that they can be compared. rev-vdW-DF2 found no moment at the saddle, though r²SCAN may have a lower, magnetic state. The minima needn't be the lowest states of the reactants and products, and a star marks what is adsorbed. This tests the programs, and says nothing of the functional's own error.", "bonded": {"before": "Cl to 2 Mo", "top": "Cl to 2 Mo", "after": "C to 3 Mo; Cl to 2 Mo"}, "top_above_the_minimum_before_it_eV": {"our DFT code": 0.226, "VASP": 0.227, "difference": "0.001 eV, 0.4% of their mean size"}, "top_above_the_minimum_after_it_eV": {"our DFT code": 2.923, "VASP": 2.929, "difference": "0.006 eV, 0.2% of their mean size"}, "run_times": ["r²SCAN+rVV10 single point on a slab in our DFT code, with a search for lower electronic states, 3 runs (71 atoms): 171 to 472 s each on 16 vCPUs (AMD EPYC, Intel Xeon)."]}